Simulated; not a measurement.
{"material": "amorphous Si₇₇Y₁₃Mg₅Ta₅ oxynitride with 17% N", "family": "silicate, aluminate and oxynitride glasses", "design": {"Al": 0, "Mg": 5, "Sr": 0, "La": 0, "Y": 13, "Sc": 0, "Ta": 5, "Ti": 0, "nitrogen": 17}, "nominal_atomic_percent": {"Si": 27.89, "Y": 4.71, "Mg": 1.81, "Ta": 1.81, "O": 52.93, "N": 10.84}, "method": "One small cell of this glass, which a learned potential quenched from the melt. r²SCAN in the DFT code relaxed the atoms without spin, in a cell whose volume the potential had set, and HSE06 was run on the result. A gap lies between a cell's highest filled and lowest empty levels at Γ, so tail and defect states count. The formation energy is from the elements' crystals and O₂ and N₂ molecules, with no correction. The quench is many orders of magnitude faster than any real melt's, and the glass has no hydrogen or pores, so a deposited film may be denser or lighter. This composition may crystallise, unmix or lose nitrogen when it is really melted.", "check_against_measurements": "None of these values has been checked against measurements.", "atoms_in_the_cell": {"Mg": 2, "N": 9, "O": 43, "Si": 23, "Ta": 1, "Y": 4}, "shows_crystalline_order": false, "formation_energy_ev_per_atom": -2.659, "r2scan_gap_ev": 3.663, "hse06_gap_ev": 4.676, "relaxation": {"converged": true, "steps": 7, "energy_change_ev": -0.138, "largest_force_left_ev_per_angstrom": 0.057}, "structure_from_the_learned_potential": {"cubic_cell_side_angstrom": 10.411, "positions_angstrom": {"Mg": [[0.89, 0.219, 2.013], [8.671, 4.045, 7.593]], "N": [[2.475, 1.488, 2.493], [3.122, 6.521, 1.377], [6.259, 1.988, 4.76], [9.594, 3.248, 9.709], [1.248, 9.542, 8.1], [2.234, 4.432, 3.116], [4.68, 5.437, 8.712], [1.861, 6.688, 8.187], [7.47, 3.66, 1.249]], "O": [[7.894, 1.317, 10.266], [8.219, 6.888, 4.933], [5.296, 4.05, 6.244], [1.529, 7.041, 3.419], [5.574, 2.103, 10.311], [0.899, 2.616, 4.377], [8.251, 8.308, 10.271], [0.413, 7.807, 10.195], [4.548, 1.652, 6.87], [6.857, 7.013, 8.563], [4.066, 10.256, 0.909], [6.17, 5.881, 0.582], [9.488, 9.308, 6.273], [0.287, 4.495, 7.65], [2.906, 4.681, 6.899], [0.077, 0.119, 3.767], [7.575, 2.522, 7.095], [4.202, 10.333, 8.757], [7.021, 9.684, 8.268], [1.347, 4.897, 10.001], [2.447, 9.244, 2.465], [7.217, 5.598, 3.119], [8.918, 1.729, 4.947], [7.482, 4.657, 9.121], [0.003, 0.824, 0.508], [8.144, 4.211, 5.281], [9.919, 5.231, 3.547], [2.993, 8.223, 9.8], [4.981, 4.588, 2.573], [9.532, 0.796, 8.35], [1.679, 2.499, 8.797], [0.699, 0.911, 6.288], [9.111, 5.836, 0.469], [4.852, 6.583, 6.186], [4.223, 7.637, 3.499], [9.496, 7.998, 2.135], [6.987, 9.633, 4.137], [3.536, 2.675, 4.707], [3.546, 4.268, 0.495], [1.034, 5.727, 5.508], [6.788, 1.164, 2.238], [5.613, 8.561, 10.197], [4.671, 0.151, 3.489]], "Si": [[2.343, 2.738, 3.593], [1.507, 5.512, 7.029], [8.508, 4.385, 0.048], [6.421, 4.89, 1.869], [1.097, 5.541, 3.881], [4.211, 9.349, 10.012], [4.451, 5.258, 6.985], [3.461, 4.902, 1.983], [9.473, 1.457, 9.843], [2.858, 7.638, 2.671], [8.455, 5.454, 4.217], [6.228, 0.612, 3.669], [6.823, 2.063, 0.88], [3.492, 0.182, 2.37], [10.313, 10.182, 7.315], [0.061, 1.329, 4.826], [0.732, 3.72, 9.114], [4.859, 2.604, 5.6], [6.219, 5.753, 9.346], [7.686, 2.594, 5.486], [1.471, 8.154, 8.97], [6.99, 8.474, 9.285], [9.434, 7.49, 0.621]], "Ta": [[3.005, 5.872, 9.906]], "Y": [[9.11, 8.818, 4.171], [6.179, 1.201, 8.41], [2.609, 0.99, 7.717], [5.932, 7.495, 4.641]]}}, "structure_relaxed_by_dft": {"cubic_cell_side_angstrom": 10.411, "positions_angstrom": {"Mg": [[0.885, 0.264, 2.013], [8.711, 4.017, 7.638]], "N": [[2.497, 1.499, 2.496], [3.168, 6.532, 1.414], [6.26, 2.023, 4.749], [9.598, 3.23, 9.701], [1.232, 9.539, 8.092], [2.25, 4.442, 3.128], [4.665, 5.463, 8.729], [1.905, 6.689, 8.179], [7.468, 3.628, 1.227]], "O": [[7.897, 1.293, 10.239], [8.156, 6.904, 4.903], [5.278, 4.051, 6.266], [1.541, 7.058, 3.437], [5.573, 2.08, 10.317], [0.912, 2.63, 4.389], [8.253, 8.329, 10.241], [0.401, 7.791, 10.167], [4.553, 1.619, 6.854], [6.877, 6.979, 8.554], [4.111, 10.231, 0.939], [6.172, 5.855, 0.575], [9.469, 9.309, 6.26], [0.306, 4.494, 7.665], [2.897, 4.663, 6.909], [0.07, 0.13, 3.77], [7.579, 2.547, 7.085], [4.188, 10.33, 8.778], [6.988, 9.643, 8.22], [1.328, 4.923, 10.024], [2.458, 9.257, 2.482], [7.226, 5.564, 3.075], [8.92, 1.752, 4.94], [7.473, 4.624, 9.115], [0.018, 0.779, 0.466], [8.146, 4.238, 5.256], [9.923, 5.282, 3.549], [2.963, 8.218, 9.825], [4.978, 4.531, 2.547], [9.509, 0.785, 8.321], [1.683, 2.503, 8.829], [0.694, 0.918, 6.293], [9.094, 5.826, 0.438], [4.828, 6.593, 6.227], [4.231, 7.654, 3.548], [9.48, 7.987, 2.111], [7.014, 9.683, 4.164], [3.538, 2.674, 4.713], [3.531, 4.283, 0.477], [1.032, 5.741, 5.517], [6.789, 1.158, 2.229], [5.593, 8.519, 10.153], [4.684, 0.17, 3.515]], "Si": [[2.348, 2.743, 3.598], [1.514, 5.515, 7.037], [8.506, 4.362, 0.046], [6.416, 4.854, 1.852], [1.107, 5.554, 3.886], [4.206, 9.33, 10.025], [4.431, 5.257, 7.009], [3.469, 4.911, 1.975], [9.477, 1.417, 9.822], [2.877, 7.66, 2.694], [8.436, 5.481, 4.186], [6.24, 0.636, 3.666], [6.837, 2.03, 0.857], [3.51, 0.189, 2.388], [10.303, 10.174, 7.296], [0.064, 1.337, 4.834], [0.744, 3.726, 9.144], [4.858, 2.607, 5.612], [6.223, 5.732, 9.348], [7.687, 2.628, 5.478], [1.467, 8.15, 8.952], [6.978, 8.453, 9.256], [9.425, 7.491, 0.59]], "Ta": [[3.002, 5.891, 9.912]], "Y": [[9.134, 8.819, 4.153], [6.167, 1.18, 8.415], [2.601, 0.978, 7.732], [5.899, 7.611, 4.765]]}}, "run_times": ["a learned potential's quench at 7 K/ps in LAMMPS, 4 melts to a run, 4 runs (401 to 403 atoms): 3,247 to 3,753 s each on 4 vCPUs (AMD EPYC, Intel Xeon).", "a learned potential's quench of 6 small cells in LAMMPS (82 atoms): 224 s on 4 vCPUs (AMD EPYC).", "r²SCAN relaxation, 6 runs (78 to 82 atoms): 40 to 161 s each on 16 vCPUs (Intel Xeon).", "r²SCAN single point, 6 runs (78 to 82 atoms): 8 to 17 s each on 16 vCPUs (Intel Xeon).", "HSE06 single point, 6 runs (78 to 82 atoms): 21 to 38 s each on 16 vCPUs (Intel Xeon)."]}